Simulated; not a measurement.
{"material": "amorphous Si₆₂Y₁₅Mg₁₄Al₉ oxynitride with 35% N", "family": "silicate, aluminate and oxynitride glasses", "design": {"Al": 9, "Mg": 14, "Sr": 0, "La": 0, "Y": 15, "Sc": 0, "Ta": 0, "Ti": 0, "nitrogen": 35}, "nominal_atomic_percent": {"Si": 24.99, "Y": 6.05, "Mg": 5.64, "Al": 3.63, "O": 38.8, "N": 20.89}, "method": "One small cell of this glass, which a learned potential quenched from the melt. r²SCAN in the DFT code relaxed the atoms without spin, in a cell whose volume the potential had set, and HSE06 was run on the result. A gap lies between a cell's highest filled and lowest empty levels at Γ, so tail and defect states count. The formation energy is from the elements' crystals and O₂ and N₂ molecules, with no correction. The quench is many orders of magnitude faster than any real melt's, and the glass has no hydrogen or pores, so a deposited film may be denser or lighter. This composition may crystallise, unmix or lose nitrogen when it is really melted.", "check_against_measurements": "None of these values has been checked against measurements.", "atoms_in_the_cell": {"Al": 3, "Mg": 4, "N": 16, "O": 30, "Si": 19, "Y": 5}, "shows_crystalline_order": false, "formation_energy_ev_per_atom": -2.364, "r2scan_gap_ev": 3.36, "hse06_gap_ev": 4.299, "relaxation": {"converged": true, "steps": 10, "energy_change_ev": -0.172, "largest_force_left_ev_per_angstrom": 0.014}, "structure_from_the_learned_potential": {"cubic_cell_side_angstrom": 9.879, "positions_angstrom": {"Al": [[1.239, 3.567, 5.279], [3.026, 2.029, 0.51], [5.757, 1.99, 4.821]], "Mg": [[2.049, 3.833, 8.579], [7.014, 3.676, 3.027], [7.892, 1.12, 8.726], [2.38, 9.368, 6.469]], "N": [[7.425, 5.628, 2.332], [0.388, 1.911, 5.042], [5.341, 2.035, 6.671], [8.037, 6.127, 9.379], [4.874, 0.322, 4.852], [8.978, 8.788, 5.793], [3.224, 7.009, 0.829], [8.516, 8.752, 8.584], [1.843, 6.457, 3.142], [9.395, 2.999, 2.559], [5.711, 7.282, 8.343], [6.501, 7.825, 4.362], [1.558, 8.816, 4.606], [7.504, 2.31, 4.449], [5.41, 5.509, 0.388], [0.722, 5.387, 8.22]], "O": [[9.091, 3.881, 0.071], [3.98, 9.587, 7.511], [9.239, 0.281, 3.307], [6.183, 1.872, 9.187], [4.926, 6.145, 2.97], [5.09, 3.091, 3.561], [0.702, 0.399, 7.364], [3.859, 7.741, 4.782], [4.639, 8.978, 2.513], [3.238, 0.331, 0.469], [6.818, 7.913, 0.984], [3.453, 4.366, 1.815], [1.496, 2.931, 6.973], [2.045, 6.282, 5.863], [2.65, 3.803, 4.347], [6.765, 5.096, 4.716], [3.036, 2.022, 2.347], [9.017, 1.197, 0.499], [9.173, 7.681, 3.301], [1.274, 7.96, 7.584], [6.54, 9.316, 6.68], [1.102, 8.569, 1.417], [9.719, 4.654, 5.188], [3.78, 2.896, 9.013], [0.476, 6.039, 0.964], [7.665, 6.83, 6.739], [8.741, 2.316, 7.383], [1.385, 2.656, 0.289], [5.655, 4.39, 7.858], [3.346, 5.805, 8.088]], "Si": [[9.703, 8.845, 7.381], [9.757, 8.852, 4.27], [4.185, 5.809, 1.54], [4.991, 5.777, 8.576], [5.131, 0.322, 6.571], [2.313, 7.233, 4.535], [5.255, 2.76, 8.212], [5.016, 8.699, 4.07], [6.922, 6.246, 0.83], [1.845, 6.368, 7.482], [0.259, 1.851, 6.71], [9.714, 2.625, 0.925], [9.561, 5.378, 9.51], [9.035, 1.913, 3.87], [6.43, 6.238, 3.621], [1.719, 7.041, 1.558], [7.424, 7.365, 8.343], [3.551, 3.376, 3.111], [7.364, 8.191, 5.797]], "Y": [[8.822, 8.97, 1.263], [7.893, 4.272, 6.353], [9.631, 5.447, 3.16], [2.614, 9.776, 2.588], [4.69, 8.695, 0.062]]}}, "structure_relaxed_by_dft": {"cubic_cell_side_angstrom": 9.879, "positions_angstrom": {"Al": [[1.259, 3.561, 5.278], [2.994, 1.973, 0.474], [5.746, 1.985, 4.761]], "Mg": [[2.047, 3.812, 8.589], [7.036, 3.663, 2.959], [7.898, 1.106, 8.694], [2.443, 9.393, 6.466]], "N": [[7.421, 5.656, 2.324], [0.413, 1.909, 5.02], [5.415, 2.084, 6.645], [8.053, 6.174, 9.4], [4.847, 0.325, 4.846], [8.988, 8.816, 5.793], [3.196, 7.002, 0.854], [8.526, 8.765, 8.565], [1.817, 6.443, 3.18], [9.37, 3.001, 2.542], [5.745, 7.316, 8.355], [6.483, 7.824, 4.371], [1.561, 8.811, 4.607], [7.518, 2.32, 4.457], [5.4, 5.559, 0.393], [0.783, 5.396, 8.291]], "O": [[9.085, 3.889, 0.058], [4.027, 9.664, 7.528], [9.246, 0.287, 3.302], [6.21, 1.905, 9.18], [4.908, 6.155, 2.983], [5.1, 3.066, 3.471], [0.757, 0.394, 7.359], [3.845, 7.731, 4.857], [4.571, 8.938, 2.552], [3.21, 0.281, 0.478], [6.798, 7.962, 1.012], [3.427, 4.384, 1.813], [1.51, 2.923, 6.968], [2.014, 6.246, 5.883], [2.678, 3.752, 4.346], [6.737, 5.08, 4.688], [3.011, 2.034, 2.302], [8.983, 1.202, 0.492], [9.148, 7.695, 3.317], [1.31, 7.966, 7.579], [6.563, 9.365, 6.65], [1.092, 8.567, 1.467], [9.693, 4.592, 5.205], [3.779, 2.871, 9.006], [0.442, 6.052, 1.019], [7.679, 6.851, 6.725], [8.764, 2.259, 7.353], [1.363, 2.628, 0.26], [5.656, 4.402, 7.882], [3.384, 5.845, 8.082]], "Si": [[9.737, 8.853, 7.376], [9.763, 8.856, 4.275], [4.175, 5.81, 1.55], [5.02, 5.815, 8.565], [5.161, 0.365, 6.554], [2.302, 7.224, 4.566], [5.263, 2.773, 8.212], [4.983, 8.673, 4.098], [6.918, 6.294, 0.833], [1.865, 6.376, 7.508], [0.292, 1.83, 6.693], [9.692, 2.627, 0.913], [9.565, 5.4, 9.539], [9.055, 1.906, 3.852], [6.418, 6.24, 3.616], [1.697, 7.037, 1.598], [7.446, 7.366, 8.308], [3.545, 3.368, 3.076], [7.366, 8.206, 5.797]], "Y": [[8.825, 8.957, 1.285], [7.787, 4.042, 6.221], [9.612, 5.466, 3.214], [2.589, 9.81, 2.629], [4.672, 8.641, 0.128]]}}, "run_times": ["a learned potential's quench at 7 K/ps in LAMMPS, 4 melts to a run, 4 runs (397 to 402 atoms): 3,800 to 3,827 s each on 4 vCPUs (AMD EPYC).", "a learned potential's quench of 6 small cells in LAMMPS (77 atoms): 382 s on 4 vCPUs (AMD EPYC).", "r²SCAN relaxation, 6 runs (77 to 82 atoms): 23 to 60 s each on 16 vCPUs (Intel Xeon).", "r²SCAN single point, 6 runs (77 to 82 atoms): 8 to 14 s each on 16 vCPUs (Intel Xeon).", "HSE06 single point, 6 runs (77 to 82 atoms): 20 to 37 s each on 16 vCPUs (Intel Xeon)."]}